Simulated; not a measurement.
{"series": "On YF₃(010), one Y atom takes 2 of a neutral base", "what_changes": "the ligand", "about": "These values are gathered from the members' own records, and the series may have further members that aren't given here. A pair of members is compared in the methods that have both. The methods disagree on it if two put it in opposite orders, each by more than any stated margin, and it's otherwise too close to tell if one is within that margin. Signs are counted likewise. A percentage is null where the mean size is within the margin. Agreement between methods doesn't show that they're right.", "quantities": [{"quantity": "the energy of the whole removal from this site, in eV", "methods_and_checks": ["A model of a step in thermal atomic layer etching. Materials and reagents are varied systematically, so this pair needn't be a known or workable etch. Each value is the energy of its equation's right side less the left, so a large positive one is a very unfavourable step. What isn't in square brackets is a gas. Each gas is the one written molecule, though some would condense or form dimers, as those of Al and Ga do strongly. Plane-wave PAW DFT, with no zero-point terms. Learned potentials proposed the structures, r²SCAN+rVV10 converged them, and any other method is a single point on those. RPBE has no dispersion term, so can put a state that dispersion binds, as it does a large adsorbed molecule, far too high. This sort of step hasn't been checked against measurements on surfaces. With two or more ligands on the atom, one search alone can miss a far lower form. "], "members": [{"member": "CO", "note": "[surface] + 2 CO → [vacancy] + YF₃(CO)₂.", "r²SCAN+rVV10": 5.55, "HSE06-D3(BJ)": 5.01, "rev-vdW-DF2": 4.64, "RPBE": 2.81, "ωB97M-V": 5.73}, {"member": "NH₃", "note": "[surface] + 2 NH₃ → [vacancy] + YF₃(NH₃)₂.", "r²SCAN+rVV10": 4.14, "HSE06-D3(BJ)": 3.61, "rev-vdW-DF2": 3.32, "RPBE": 1.61, "ωB97M-V": 4.26}, {"member": "PMe₃", "note": "[surface] + 2 PMe₃ → [vacancy] + YF₃(PMe₃)₂.", "r²SCAN+rVV10": 4.43, "HSE06-D3(BJ)": 3.85, "rev-vdW-DF2": 3.66, "RPBE": 2.08, "ωB97M-V": 4.65}, {"member": "py", "note": "[surface] + 2 pyridine → [vacancy] + YF₃(py)₂.", "r²SCAN+rVV10": 3.97, "HSE06-D3(BJ)": 3.46, "rev-vdW-DF2": 3.17, "RPBE": 1.67, "ωB97M-V": 4.09}], "agreement": {"margin": 0.03, "all methods but RPBE": {"on_each_member's_sign": {"agree": 4, "disagree": 0}, "on_each_pair's_order": {"agree": 6, "disagree": 0}}, "all methods": {"on_each_member's_sign": {"agree": 4, "disagree": 0}, "on_each_pair's_order": {"agree": 5, "disagree": 1}}, "HSE06-D3(BJ) against r²SCAN+rVV10": {"on_each_member's_sign": {"agree": 4, "disagree": 0}, "on_each_pair's_order": {"agree": 6, "disagree": 0}, "mean_difference": -0.54, "mean_absolute_difference_as_percent_of_the_mean_size": 11.9, "mean_absolute_difference_in_changes_between_members_as_percent_of_their_mean_size": 4.4}, "rev-vdW-DF2 against r²SCAN+rVV10": {"on_each_member's_sign": {"agree": 4, "disagree": 0}, "on_each_pair's_order": {"agree": 6, "disagree": 0}, "mean_difference": -0.825, "mean_absolute_difference_as_percent_of_the_mean_size": 18.2, "mean_absolute_difference_in_changes_between_members_as_percent_of_their_mean_size": 8.7}, "ωB97M-V against r²SCAN+rVV10": {"on_each_member's_sign": {"agree": 4, "disagree": 0}, "on_each_pair's_order": {"agree": 6, "disagree": 0}, "mean_difference": 0.16, "mean_absolute_difference_as_percent_of_the_mean_size": 3.5, "mean_absolute_difference_in_changes_between_members_as_percent_of_their_mean_size": 7.2}, "RPBE against r²SCAN+rVV10": {"on_each_member's_sign": {"agree": 4, "disagree": 0}, "on_each_pair's_order": {"agree": 5, "disagree": 1}, "mean_difference": -2.48, "mean_absolute_difference_as_percent_of_the_mean_size": 54.8, "mean_absolute_difference_in_changes_between_members_as_percent_of_their_mean_size": 29.8}}}, {"quantity": "the energy of the whole removal from the bulk crystal, in eV", "methods_and_checks": ["A model of a step in thermal atomic layer etching. Materials and reagents are varied systematically, so this pair needn't be a known or workable etch. Each value is the energy of its equation's right side less the left, so a large positive one is a very unfavourable step. What isn't in square brackets is a gas. Each gas is the one written molecule, though some would condense or form dimers, as those of Al and Ga do strongly. Plane-wave PAW DFT, with no zero-point terms. Learned potentials proposed the structures, r²SCAN+rVV10 converged them, and any other method is a single point on those. RPBE has no dispersion term, so can put a state that dispersion binds, as it does a large adsorbed molecule, far too high. This sort of step hasn't been checked against measurements on surfaces. With two or more ligands on the atom, one search alone can miss a far lower form. "], "members": [{"member": "CO", "note": "[Y's share of the crystal] + 2 CO → YF₃(CO)₂.", "r²SCAN+rVV10": 3.8, "HSE06-D3(BJ)": 3.54, "rev-vdW-DF2": 3.16, "RPBE": 1.91, "ωB97M-V": 3.89}, {"member": "NH₃", "note": "[Y's share of the crystal] + 2 NH₃ → YF₃(NH₃)₂.", "r²SCAN+rVV10": 2.39, "HSE06-D3(BJ)": 2.14, "rev-vdW-DF2": 1.84, "RPBE": 0.72, "ωB97M-V": 2.43}, {"member": "PMe₃", "note": "[Y's share of the crystal] + 2 PMe₃ → YF₃(PMe₃)₂.", "r²SCAN+rVV10": 2.68, "HSE06-D3(BJ)": 2.38, "rev-vdW-DF2": 2.18, "RPBE": 1.19, "ωB97M-V": 2.81}, {"member": "py", "note": "[Y's share of the crystal] + 2 pyridine → YF₃(py)₂.", "r²SCAN+rVV10": 2.22, "HSE06-D3(BJ)": 1.98, "rev-vdW-DF2": 1.69, "RPBE": 0.78, "ωB97M-V": 2.25}], "agreement": {"margin": 0.03, "all methods but RPBE": {"on_each_member's_sign": {"agree": 4, "disagree": 0}, "on_each_pair's_order": {"agree": 6, "disagree": 0}}, "all methods": {"on_each_member's_sign": {"agree": 4, "disagree": 0}, "on_each_pair's_order": {"agree": 5, "disagree": 1}}, "HSE06-D3(BJ) against r²SCAN+rVV10": {"on_each_member's_sign": {"agree": 4, "disagree": 0}, "on_each_pair's_order": {"agree": 6, "disagree": 0}, "mean_difference": -0.263, "mean_absolute_difference_as_percent_of_the_mean_size": 9.5, "mean_absolute_difference_in_changes_between_members_as_percent_of_their_mean_size": 3.8}, "rev-vdW-DF2 against r²SCAN+rVV10": {"on_each_member's_sign": {"agree": 4, "disagree": 0}, "on_each_pair's_order": {"agree": 6, "disagree": 0}, "mean_difference": -0.555, "mean_absolute_difference_as_percent_of_the_mean_size": 20.0, "mean_absolute_difference_in_changes_between_members_as_percent_of_their_mean_size": 8.7}, "ωB97M-V against r²SCAN+rVV10": {"on_each_member's_sign": {"agree": 4, "disagree": 0}, "on_each_pair's_order": {"agree": 6, "disagree": 0}, "mean_difference": 0.0725, "mean_absolute_difference_as_percent_of_the_mean_size": 2.6, "mean_absolute_difference_in_changes_between_members_as_percent_of_their_mean_size": 7.0}, "RPBE against r²SCAN+rVV10": {"on_each_member's_sign": {"agree": 4, "disagree": 0}, "on_each_pair's_order": {"agree": 5, "disagree": 1}, "mean_difference": -1.62, "mean_absolute_difference_as_percent_of_the_mean_size": 58.5, "mean_absolute_difference_in_changes_between_members_as_percent_of_their_mean_size": 30.4}}}]}